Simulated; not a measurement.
{"series": "Paramagnetic Zn on a cation's site, where that cation's formal charge and the defect's charge add to +1, with S = 1/2", "what_changes": "the host or the site, and with them perhaps the atom that holds the spin", "about": "These values are gathered from the members' own records, and the series may have further members that aren't given here. A pair of members is compared in the methods that have both. The methods disagree on it if two put it in opposite orders, each by more than any stated margin, and it's otherwise too close to tell if one is within that margin. Signs are counted likewise. A percentage is null where the mean size is within the margin. Agreement between methods doesn't show that they're right.", "quantities": [{"quantity": "the isotropic hyperfine coupling of ⁶⁷Zn, in MHz", "methods_and_checks": ["These are calculated by DFT in VASP, in HSE06, a dielectric-dependent PBE0, r²SCAN and PBEsol, all at HSE06's static structure, with no spin–orbit coupling. Even in the hybrids, a small isotropic part can be off by tens of per cent or more for that reason, as each record's tests on radicals show. Each cell has one k-point. For the same spin density a coupling goes as 1/S. Against measured couplings, HSE06's median error in size was 7% for nuclei other than transition-metal guests' own, which passed our check, and 39% for those, which missed it: d³ and d⁵ ions were too small, and the d⁷ and d⁸ ions of Co, Ni and Cu too large."], "members": [{"member": "Zn_La(-2) in hexagonal La₂O₃", "note": "never the lowest charge", "HSE06": 846.0, "DD-PBE0": 849.0, "r²SCAN": 887.0, "PBEsol": 838.0}, {"member": "Zn_Y(-2) in bixbyite Y₂O₃", "note": "on site 2 of Y's 2 kinds (6 O at a mean 2.28 Å in the crystal); never the lowest charge", "HSE06": 305.0, "DD-PBE0": 304.0, "r²SCAN": 326.0, "PBEsol": 315.0}], "agreement": {"margin": 1.0, "all methods": {"on_each_member's_sign": {"agree": 2, "disagree": 0}, "on_each_pair's_order": {"agree": 1, "disagree": 0}}, "DD-PBE0 against HSE06": {"on_each_member's_sign": {"agree": 2, "disagree": 0}, "on_each_pair's_order": {"agree": 1, "disagree": 0}, "mean_difference": 1.0, "mean_absolute_difference_as_percent_of_the_mean_size": 0.3, "mean_absolute_difference_in_changes_between_members_as_percent_of_their_mean_size": 0.7}, "r²SCAN against HSE06": {"on_each_member's_sign": {"agree": 2, "disagree": 0}, "on_each_pair's_order": {"agree": 1, "disagree": 0}, "mean_difference": 31.0, "mean_absolute_difference_as_percent_of_the_mean_size": 5.4, "mean_absolute_difference_in_changes_between_members_as_percent_of_their_mean_size": 3.7}, "PBEsol against HSE06": {"on_each_member's_sign": {"agree": 2, "disagree": 0}, "on_each_pair's_order": {"agree": 1, "disagree": 0}, "mean_difference": 1.0, "mean_absolute_difference_as_percent_of_the_mean_size": 1.6, "mean_absolute_difference_in_changes_between_members_as_percent_of_their_mean_size": 3.3}}}, {"quantity": "the net spin in the space that is nearer to the guest than to any other atom, in electrons", "methods_and_checks": ["These are calculated by DFT in VASP, in HSE06, a dielectric-dependent PBE0, r²SCAN and PBEsol, all at HSE06's static structure, with no spin–orbit coupling. Even in the hybrids, a small isotropic part can be off by tens of per cent or more for that reason, as each record's tests on radicals show. Each cell has one k-point. For the same spin density a coupling goes as 1/S. Against measured couplings, HSE06's median error in size was 7% for nuclei other than transition-metal guests' own, which passed our check, and 39% for those, which missed it: d³ and d⁵ ions were too small, and the d⁷ and d⁸ ions of Co, Ni and Cu too large."], "members": [{"member": "Zn_La(-2) in hexagonal La₂O₃", "note": "never the lowest charge", "HSE06": 0.477, "DD-PBE0": 0.473, "r²SCAN": 0.474, "PBEsol": 0.426}, {"member": "Zn_Y(-2) in bixbyite Y₂O₃", "note": "on site 2 of Y's 2 kinds (6 O at a mean 2.28 Å in the crystal); never the lowest charge", "HSE06": 0.342, "DD-PBE0": 0.343, "r²SCAN": 0.338, "PBEsol": 0.306}], "agreement": {"margin": 0.02, "all methods": {"on_each_member's_sign": {"agree": 2, "disagree": 0}, "on_each_pair's_order": {"agree": 1, "disagree": 0}}, "DD-PBE0 against HSE06": {"on_each_member's_sign": {"agree": 2, "disagree": 0}, "on_each_pair's_order": {"agree": 1, "disagree": 0}, "mean_difference": -0.0015, "mean_absolute_difference_as_percent_of_the_mean_size": 0.6, "mean_absolute_difference_in_changes_between_members_as_percent_of_their_mean_size": 3.7}, "r²SCAN against HSE06": {"on_each_member's_sign": {"agree": 2, "disagree": 0}, "on_each_pair's_order": {"agree": 1, "disagree": 0}, "mean_difference": -0.0035, "mean_absolute_difference_as_percent_of_the_mean_size": 0.9, "mean_absolute_difference_in_changes_between_members_as_percent_of_their_mean_size": 0.7}, "PBEsol against HSE06": {"on_each_member's_sign": {"agree": 2, "disagree": 0}, "on_each_pair's_order": {"agree": 1, "disagree": 0}, "mean_difference": -0.0435, "mean_absolute_difference_as_percent_of_the_mean_size": 10.6, "mean_absolute_difference_in_changes_between_members_as_percent_of_their_mean_size": 11.1}}}]}